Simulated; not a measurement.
{"property": "segregation of a dopant, solute or vacancy to a planar fault", "host": "Pt", "host_structure": "fcc", "fault": "intrinsic stacking fault on (1 1 1)", "guest": "interstitial H", "series": ["Interstitials at the intrinsic stacking fault on (1 1 1) in fcc Pt"], "definition": "A segregation energy is that of the cell with the guest at a site, less that with it at the reference, 9.7 Å from the fault's middle. A negative one means that the fault binds the guest.", "method": "r²SCAN, with plane waves and PAW, in a fixed periodic cell of 132 sites, in which the faults lie 25 Å apart and the guest 9.7 Å from its images. The learned potential PET-MAD, which knows no charge, relaxed 11 starts, in the empty spheres near the fault and far from it. r²SCAN relaxed every atom from 6 starts, among them the potential's lowest forms, keeping each start's symmetry. The plane waves faded out smoothly about a cutoff of 570 eV, with Gaussian smearing of 0.2 eV, and energies are taken to zero width. It was relaxed on 4×4×1 k-points, and its energy is on 7×7×2. The DFT code's search for lower electronic states ran on each final structure, on the coarser mesh, and included magnetic ones. PBEsol and RPBE repeated the main sites as single points on r²SCAN's structures, at 480 and 480 eV. The structures were scaled by 0.994 for PBEsol and 1.013 for RPBE, which brings the pure host to that functional's own volume. There is no spin–orbit coupling, and no vibration or temperature. Neighbours are listed out to 3.40 Å, or to 1.22 times the nearest one's distance if that is more.", "known_errors": "These segregation energies haven't been checked against measurements. Wider or longer cells, or denser k-meshes, moved the energies of ten substitutional solutes in nonmagnetic elemental metals by 0.005 eV (5%) on average, and at most by 0.02. Larger cells weren't tried in compounds. A search with three times the starts and no symmetry changed one of 13 cases drawn at random, none of them an interstitial, by over 0.01 eV. That was Ni in TiN, by 0.06, which can leave its site in several directions. A metal's expansion is an estimate, corrected by the finer mesh's stress and a guessed stiffness, and can differ by 0.05 Å from its relaxed structure's.", "segregation_energy_on_the_lowest_site_found_in_the_fault's_own_layers_eV": {"r2SCAN": -0.112, "PBEsol": -0.109, "RPBE": -0.095}, "agreement": "The methods agree on the sign. They span 0.017, or 16% of their mean size.", "sites": [{"height_ang": -0.49, "segregation_energy_eV": {"r2SCAN": -0.094}, "r2SCAN": {"neighbours_ang": "1 Pt at 1.786, 3 Pt at 1.838, 1 Pt at 2.992, 6 Pt at 3.247, 3 Pt at 3.282", "bader_charge_e": -0.04, "segregation_on_the_coarser_mesh_eV": -0.075}}, {"height_ang": -0.89, "segregation_energy_eV": {"r2SCAN": -0.112, "PBEsol": -0.109, "RPBE": -0.095}, "r2SCAN": {"neighbours_ang": "3 Pt at 1.750, 3 Pt at 2.626, 3 Pt at 3.041, 3 Pt at 3.220", "bader_charge_e": -0.02, "segregation_on_the_coarser_mesh_eV": -0.101}}, {"height_ang": -5.19, "segregation_energy_eV": {"r2SCAN": 0.115}, "r2SCAN": {"neighbours_ang": "3 Pt at 1.769, 3 Pt at 2.396, 1 Pt at 2.821, 3 Pt at 3.264", "bader_charge_e": 0.02, "segregation_on_the_coarser_mesh_eV": 0.124}}, {"height_ang": -9.7, "role": "the reference", "stands_at_eV": 0.0, "r2SCAN": {"neighbours_ang": "4 Pt at 1.805, 3 Pt at 3.263, 6 Pt at 3.273, 3 Pt at 3.290", "bader_charge_e": -0.06}}, {"height_ang": -11.63, "segregation_energy_eV": {"r2SCAN": 0.091}, "r2SCAN": {"neighbours_ang": "3 Pt at 1.766, 3 Pt at 2.419, 1 Pt at 2.787, 2 Pt at 3.268, 1 Pt at 3.282", "bader_charge_e": 0.02, "segregation_on_the_coarser_mesh_eV": 0.099}}], "relaxation_volume_at_the_reference_from_the_cell's_pressure_r2SCAN_ang3": 4.0, "clean_fault_r2SCAN": {"energy_mJ_per_m2": 336, "expansion_along_the_normal_ang": 0.08, "volume_for_each_site_ang3": 15.36}, "perfect_crystal_r2SCAN": {"space_group": "Fm-3m (225)", "unstrained_cell_to_which_the_indices_refer": {"a_ang": 3.942, "b_ang": 3.942, "c_ang": 3.942, "alpha": 90.0, "beta": 90.0, "gamma": 90.0}, "bulk_modulus_at_fixed_shape_and_sites_GPa": 271}, "structures_r2SCAN": {"about": "The atoms are those nearest the guest, in Å from it, with z along the fault's normal.", "cell_ang": [[8.361, -4.827, 0.0], [0.0, 9.655, 0.0], [0.0, 0.0, 25.116]], "at_a_height_of_-0.89_ang": ["H 0.000 0.000 0.000", "Pt 1.495 0.863 -0.287", "Pt 0.000 -1.726 -0.287", "Pt -1.495 0.863 -0.287", "Pt -1.397 -0.807 2.073", "Pt 1.397 -0.807 2.073", "Pt 0.000 1.613 2.073", "Pt -1.389 -0.802 -2.584", "Pt 1.389 -0.802 -2.584", "Pt 0.000 1.604 -2.584", "Pt -2.779 -1.604 -0.278", "Pt 2.779 -1.604 -0.278", "Pt 0.000 3.208 -0.278", "Pt 2.793 1.612 2.069", "Pt 0.000 -3.225 2.069", "Pt -2.793 1.612 2.069", "Pt 2.804 1.619 -2.597", "Pt 0.000 -3.237 -2.597", "Pt -2.804 1.619 -2.597", "Pt 1.396 -4.062 -0.278", "Pt -2.819 3.240 -0.278", "Pt 1.393 0.804 4.364", "Pt 0.000 -1.609 4.364", "Pt -1.393 0.804 4.364", "Pt -4.176 -0.801 2.058", "Pt -2.782 -3.216 2.058", "Pt 2.782 -3.216 2.058", "Pt 4.176 -0.801 2.058", "Pt -1.395 4.017 2.058", "Pt 1.395 4.017 2.058"], "at_the_reference": ["H 0.000 0.000 0.000", "Pt 1.471 0.849 -0.612", "Pt 0.000 -1.698 -0.612", "Pt -1.471 0.849 -0.612", "Pt 0.000 0.000 1.807", "Pt -2.781 -1.606 -0.580", "Pt 2.781 -1.606 -0.580", "Pt 0.000 3.212 -0.580", "Pt 1.395 2.418 1.709", "Pt 2.792 -0.001 1.709", "Pt -1.397 -2.417 1.709", "Pt 1.397 -2.417 1.709", "Pt -2.792 -0.001 1.709", "Pt -1.395 2.418 1.709", "Pt -1.391 -0.803 -2.871", "Pt 0.000 1.607 -2.871", "Pt 1.391 -0.803 -2.871", "Pt 1.396 -4.048 -0.580", "Pt -2.807 3.233 -0.580", "Pt -1.406 -0.812 4.008", "Pt 0.000 1.623 4.008", "Pt 1.406 -0.812 4.008", "Pt 2.809 1.622 -2.880", "Pt 0.000 -3.244 -2.880", "Pt -2.809 1.622 -2.880", "Pt 2.782 1.606 3.979", "Pt 0.000 -3.212 3.979", "Pt -2.782 1.606 3.979", "Pt -4.180 -2.413 1.703", "Pt 0.000 4.827 1.703"]}, "run_times": ["r²SCAN relaxation of the perfect crystal, in the DFT code (1 atoms): 16 s on 8 vCPUs (AMD EPYC).", "r²SCAN relaxation of a fault, with single points of it and of the perfect crystal, in the DFT code (11 atoms): 445 s on 16 vCPUs (AMD EPYC).", "a search of a guest's sites and forms on the learned potential PET-MAD (132 atoms): 67 s on 16 vCPUs (AMD EPYC).", "r²SCAN runs of the wide cell without a guest, in the DFT code, 2 runs (132 atoms): 133 to 540 s each on 16 vCPUs (AMD EPYC, AMD EPYC 9755).", "r²SCAN relaxation and single point of a guest at one site, in the DFT code, 6 runs (133 atoms): 2,094 to 3,837 s each on 16 vCPUs (AMD EPYC, AMD EPYC 9755, Intel Xeon 6975P-C).", "PBEsol search for the perfect crystal's volume, in the DFT code (1 atoms): 5 s on 8 vCPUs (AMD EPYC).", "PBEsol single points on r²SCAN's structures, in the DFT code, 2 runs (133 atoms): 553 to 670 s each on 16 vCPUs (Intel Xeon 6975P-C).", "RPBE search for the perfect crystal's volume, in the DFT code (1 atoms): 5 s on 8 vCPUs (AMD EPYC).", "RPBE single points on r²SCAN's structures, in the DFT code, 2 runs (133 atoms): 619 to 634 s each on 16 vCPUs (Intel Xeon 6975P-C)."]}